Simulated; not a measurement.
{"material": "amorphous Si₈₂Ta₁₂Y₆ oxynitride with 25% N", "family": "silicate, aluminate and oxynitride glasses", "design": {"Al": 0, "Mg": 0, "Sr": 0, "La": 0, "Y": 6, "Sc": 0, "Ta": 12, "Ti": 0, "nitrogen": 25}, "nominal_atomic_percent": {"Si": 29.24, "Ta": 4.28, "Y": 2.14, "O": 48.26, "N": 16.09}, "method": "One small cell of this glass, which a learned potential quenched from the melt. r²SCAN in the DFT code relaxed the atoms without spin, in a cell whose volume the potential had set, and HSE06 was run on the result. A gap lies between a cell's highest filled and lowest empty levels at Γ, so tail and defect states count. The formation energy is from the elements' crystals and O₂ and N₂ molecules, with no correction. The quench is many orders of magnitude faster than any real melt's, and the glass has no hydrogen or pores, so a deposited film may be denser or lighter. This composition may crystallise, unmix or lose nitrogen when it is really melted.", "check_against_measurements": "None of these values has been checked against measurements.", "atoms_in_the_cell": {"N": 13, "O": 39, "Si": 24, "Ta": 3, "Y": 2}, "shows_crystalline_order": false, "formation_energy_ev_per_atom": -2.417, "r2scan_gap_ev": 2.544, "hse06_gap_ev": 3.533, "relaxation": {"converged": true, "steps": 10, "energy_change_ev": -0.188, "largest_force_left_ev_per_angstrom": 0.023}, "structure_from_the_learned_potential": {"cubic_cell_side_angstrom": 10.406, "positions_angstrom": {"N": [[9.529, 6.927, 8.361], [8.457, 8.404, 0.94], [3.694, 9.581, 0.535], [5.59, 3.667, 1.581], [9.061, 6.034, 5.694], [8.379, 0.823, 0.474], [5.985, 4.193, 9.268], [3.333, 4.213, 10.335], [1.32, 6.761, 4.132], [6.066, 9.635, 10.363], [9.085, 5.419, 1.004], [4.326, 10.374, 8.232], [1.722, 0.788, 6.942]], "O": [[1.833, 6.549, 7.254], [2.792, 0.996, 2.687], [4.807, 2.432, 3.939], [4.536, 7.597, 4.433], [4.262, 0.57, 5.876], [7.852, 8.258, 6.568], [5.202, 7.604, 1.861], [8.933, 10.335, 2.87], [0.619, 7.525, 1.339], [1.171, 5.883, 9.66], [3.626, 5.38, 5.47], [8.194, 9.545, 8.823], [7.82, 2.088, 8.599], [0.878, 9.018, 8.326], [5.475, 2.363, 7.364], [4.741, 9.836, 3.08], [6.786, 3.9, 4.115], [9.265, 2.741, 2.283], [0.033, 2.794, 5.93], [6.869, 6.274, 7.786], [2.68, 6.093, 1.879], [4.206, 5.584, 7.994], [4.773, 1.806, 10.149], [2.544, 2.538, 5.034], [7.014, 1.619, 2.833], [5.234, 7.042, 9.806], [9.463, 10.39, 6.776], [10.312, 1.031, 8.955], [7.011, 8.542, 3.429], [0.232, 8.087, 6.067], [2.389, 8.731, 2.734], [2.954, 8.718, 6.379], [6.821, 0.213, 6.761], [9.442, 7.863, 3.582], [9.621, 3.157, 10.134], [0.948, 4.076, 1.423], [2.065, 3.532, 7.506], [7.274, 3.906, 6.768], [2.981, 3.633, 2.689]], "Si": [[9.048, 1.763, 9.626], [3.357, 9.928, 2.21], [0.38, 0.083, 7.735], [4.944, 3.438, 0.109], [6.086, 2.965, 2.936], [8.313, 6.775, 7.11], [8.07, 9.698, 7.22], [4.671, 0.201, 9.91], [8.426, 1.294, 2.119], [5.349, 0.742, 7.078], [0.548, 7.565, 7.597], [9.782, 3.901, 1.158], [5.641, 5.835, 8.77], [5.416, 8.371, 3.295], [5.053, 8.321, 0.422], [2.5, 4.527, 1.433], [8.455, 8.76, 2.674], [7.769, 9.667, 10.387], [1.713, 7.255, 2.5], [6.756, 3.184, 8.12], [10.123, 7.111, 4.846], [3.161, 10.239, 6.889], [3.203, 2.316, 3.556], [1.535, 2.431, 6.337]], "Ta": [[9.724, 6.875, 0.11], [2.461, 5.004, 8.662], [2.898, 7.055, 5.362]], "Y": [[5.164, 3.944, 5.653], [8.76, 3.896, 5.174]]}}, "structure_relaxed_by_dft": {"cubic_cell_side_angstrom": 10.406, "positions_angstrom": {"N": [[9.527, 6.962, 8.364], [8.463, 8.427, 0.97], [3.734, 9.549, 0.563], [5.6, 3.737, 1.554], [9.053, 6.04, 5.684], [8.401, 0.855, 0.443], [5.935, 4.202, 9.236], [3.287, 4.173, 10.339], [1.325, 6.737, 4.171], [6.101, 9.665, 10.387], [8.991, 5.404, 0.866], [4.315, 10.379, 8.257], [1.732, 0.785, 6.913]], "O": [[1.784, 6.538, 7.211], [2.751, 0.939, 2.685], [4.804, 2.385, 3.859], [4.508, 7.568, 4.441], [4.281, 0.524, 5.892], [7.836, 8.254, 6.572], [5.243, 7.613, 1.908], [8.915, 10.377, 2.87], [0.598, 7.365, 1.389], [1.154, 5.838, 9.634], [3.645, 5.35, 5.544], [8.242, 9.556, 8.827], [7.858, 2.169, 8.572], [0.888, 9.032, 8.292], [5.475, 2.333, 7.372], [4.702, 9.815, 3.128], [6.764, 3.863, 4.096], [9.238, 2.781, 2.245], [0.084, 2.84, 5.9], [6.886, 6.272, 7.818], [2.744, 6.062, 1.924], [4.159, 5.762, 8.117], [4.786, 1.802, 10.173], [2.604, 2.531, 5.035], [6.991, 1.621, 2.744], [5.378, 7.07, 9.878], [9.455, 10.393, 6.744], [10.329, 1.046, 8.904], [7.004, 8.592, 3.489], [0.193, 8.125, 6.052], [2.384, 8.67, 2.718], [2.965, 8.708, 6.384], [6.82, 0.202, 6.795], [9.446, 7.899, 3.589], [9.713, 3.151, 10.107], [0.891, 4.222, 1.477], [2.131, 3.517, 7.486], [7.199, 3.925, 6.726], [2.918, 3.558, 2.664]], "Si": [[9.075, 1.781, 9.594], [3.347, 9.879, 2.22], [0.376, 0.083, 7.694], [4.925, 3.442, 0.11], [6.084, 2.969, 2.876], [8.313, 6.776, 7.118], [8.079, 9.69, 7.224], [4.679, 0.198, 9.94], [8.425, 1.32, 2.083], [5.345, 0.714, 7.104], [0.526, 7.59, 7.567], [9.766, 3.923, 1.113], [5.652, 5.874, 8.811], [5.41, 8.373, 3.339], [5.122, 8.335, 0.476], [2.482, 4.52, 1.448], [8.439, 8.798, 2.702], [7.8, 9.687, 10.386], [1.73, 7.19, 2.521], [6.73, 3.211, 8.1], [10.119, 7.135, 4.847], [3.163, 10.216, 6.908], [3.194, 2.258, 3.53], [1.568, 2.442, 6.327]], "Ta": [[9.693, 6.886, 0.112], [2.46, 5.0, 8.678], [2.903, 7.01, 5.417]], "Y": [[5.126, 3.825, 5.583], [8.754, 3.907, 5.191]]}}, "run_times": ["a learned potential's quench at 7 K/ps in LAMMPS, 4 melts to a run, 4 runs (398 to 401 atoms): 4,101 to 5,139 s each on 4 vCPUs (AMD EPYC).", "a learned potential's quench of 6 small cells in LAMMPS (81 atoms): 330 s on 4 vCPUs (AMD EPYC).", "r²SCAN relaxation, 6 runs (79 to 81 atoms): 27 to 188 s each on 16 vCPUs (AMD EPYC, Intel Xeon).", "r²SCAN single point, 6 runs (79 to 81 atoms): 6 to 13 s each on 16 vCPUs (AMD EPYC, Intel Xeon).", "HSE06 single point, 6 runs (79 to 81 atoms): 12 to 26 s each on 16 vCPUs (AMD EPYC)."]}